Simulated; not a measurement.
{"series": "the Ta 4f line of Ta that is bonded to four N and one O at an interface, from that of the TaN electrode there, by the stack", "what_changes": "the stack, and the atom's own place and strain", "about": "These values are gathered from the members' own records, and the series may have further members that aren't given here. A pair of members is compared in the methods that have both. The methods disagree on it if two put it in opposite orders, each by more than any stated margin, and it's otherwise too close to tell if one is within that margin. Signs are counted likewise. A percentage is null where the mean size is within the margin. Agreement between methods doesn't show that they're right.", "quantities": [{"quantity": "its shift, in eV", "methods_and_checks": ["XPS binding energies by ΔSCF in VASP 6.6.1, with plane waves to 420 eV and PAW potentials, in the meta-GGA r²SCAN, the meta-GGA LAK and the GGA PBEsol, each self-consistent. A binding energy is the total energy with one core electron taken from one atom, less the ground state's, with the atoms held. The valence electrons relax about the hole. The hole is spherical and has no spin, and the other core electrons are frozen, so there are no multiplets, spin–orbit splittings, satellites or widths. The structures were relaxed beforehand in our DFT code's r²SCAN. The runs have the one k-point (¼, ¼, 0), 0.2 eV of Gaussian smearing and no spin. The electron goes to the Fermi level, so the cell stays neutral. The hole's periodic images are removed by this study's own model of a Gaussian charge between grounded plates, with the oxide's calculated optical permittivity. The metal's electrons screen the hole, partly on its own atom, whose gain is counted in the bands within about 1 eV of the Fermi level. Holes are made only in the metal and within about 5.5 Å of it, since in so small a cell a further one and its images can pull the oxide's conduction band down to the Fermi level. Each binding energy is calculated as a difference from the same line in a gas. A shift uses no measured value. Against measurements, this study's HSE06 values (r²SCAN's at metals) were off on average by 0.32 eV (28.4%) in 55 shifts of atoms at interfaces or defects (with the right sign in 50 of the 51 of 0.3 eV or more), 0.33 eV (12.1%) in 16 shifts between layers (with the right sign in 16 of the 16 of 0.3 eV or more) and 0.42 eV (42% of a typical shift of 1 eV) in 38 lines counted from another element's or from a metal's Fermi level. Our marks are 25% with nine right signs in ten for each of the first two groups, and 0.5 eV for the third. By those, the first misses. Without GeO₂'s values, whose miss led us to change Ge's PAW file, the first group was 0.29 eV (26.6%) off, and the first misses. 49 more measured values have no calculated one. A measured peak's assignment to a bonding is itself often inferred, and some were measured on another shell, as Ga's and Ge's 3d. As a test of the frozen core, HSE06's shifts between gas molecules were set against all-electron ΔSCF in PySCF: Ta 4f was, in one shift, 0.02 eV (1%) too small. Each value is one atom's, in one small model, and atoms of one bonding differ by a few tenths of an eV in a glass. The core is frozen but for the hole."], "members": [{"member": "Ta117 in a stack of amorphous Al₂O₃ between TaN(001) electrodes with 4.8 more O per nm², 0.5 Å outside the electrode's outer plane at interface 1", "note": "In r²SCAN this glass's bands lie about 0.4 eV higher in its middle than near its faces, which a charged defect feels. ", "r²SCAN": 1.15, "LAK": 1.16, "PBEsol": 0.99}, {"member": "Ta128 in a stack of monoclinic HfO₂(001) between TaN(001) electrodes, in the electrode's outer plane at interface 1", "note": "The electrode has drawn O outwards, so that the oxide's outer layers are rebuilt and have O vacancies of their own. ", "r²SCAN": -0.17, "LAK": -0.18, "PBEsol": -0.16}], "agreement": {"margin": 0.1, "all methods": {"on_each_member's_sign": {"agree": 2, "disagree": 0}, "on_each_pair's_order": {"agree": 1, "disagree": 0}}, "LAK against r²SCAN": {"on_each_member's_sign": {"agree": 2, "disagree": 0}, "on_each_pair's_order": {"agree": 1, "disagree": 0}, "mean_difference": 0.0, "mean_absolute_difference_as_percent_of_the_mean_size": 1.5, "mean_absolute_difference_in_changes_between_members_as_percent_of_their_mean_size": 1.5}, "PBEsol against r²SCAN": {"on_each_member's_sign": {"agree": 2, "disagree": 0}, "on_each_pair's_order": {"agree": 1, "disagree": 0}, "mean_difference": -0.075, "mean_absolute_difference_as_percent_of_the_mean_size": 12.9, "mean_absolute_difference_in_changes_between_members_as_percent_of_their_mean_size": 12.9}}}]}